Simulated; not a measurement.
{"formula": "Ca2NbO3N", "space_group": "Cmc2_1", "property": "Raman spectrum", "method": {"name": "harmonic modes at Γ, from force constants, Born charges and Raman tensors by perturbation theory in r²SCAN, with Placzek's formula for a powder's areas at 532 nm and 300 K, off resonance", "program": "The DFT code, with our own scripts for the modes, their symmetries and their areas", "known_error": "In our tests on 40 insulators, half of 110 measured Raman lines were met within 1.4%, and nine in ten within 7%; the line of largest area was the one that is measured strongest in 8 of 10 crystals (whose spectra we took from memory), and no efficiency was set against a measured one."}, "notes": ["Strongest means of largest area. Widths aren't calculated, and a narrow line may stand taller.", "Only a few kinds of bond are examined in naming a mode's motion, so it may also stretch others.", "Stability away from Γ wasn't calculated.", "The remaining notes are on the crystal's structure and ground state.", "In a wide-gap oxide of Ti, V, Nb, Ta, Mo or W, the gap in r²SCAN is typically 0 to 15% below the measured edge of absorption, by our tests."], "caution": "Some of these results are doubtful; see the notes after them.", "values": {"lines_allowed_by_symmetry": 39, "strongest_line_cm-1": 381, "strongest_line_percent_of_area": 23, "strongest_line_efficiency_1e-9_per_cm_per_sr": 440, "total_efficiency_1e-9_per_cm_per_sr": 1900, "lines": [{"frequency_cm-1": 116, "symmetry": "A1", "area_percent_of_strongest": 29, "kinetic_energy_and_motion": "Ca 47%, Nb 33%"}, {"frequency_cm-1": 145, "symmetry": "A2", "area_percent_of_strongest": "<1", "kinetic_energy_and_motion": "Ca 48%, Nb 23%, O 20%"}, {"frequency_cm-1": 171, "symmetry": "B1", "area_percent_of_strongest": "<1", "kinetic_energy_and_motion": "Ca 94%"}, {"frequency_cm-1": 182, "symmetry": "A2", "area_percent_of_strongest": "<1", "kinetic_energy_and_motion": "Ca 52%, Nb 24%, O 23%"}, {"frequency_cm-1": 194, "symmetry": "A2", "area_percent_of_strongest": "<1", "kinetic_energy_and_motion": "Ca 49%, O 40%"}, {"frequency_cm-1": 203, "symmetry": "B2", "area_percent_of_strongest": 5, "kinetic_energy_and_motion": "Nb 46%, Ca 42%"}, {"frequency_cm-1": 211, "symmetry": "A1", "area_percent_of_strongest": 29, "kinetic_energy_and_motion": "Ca 50%, Nb 41%"}, {"frequency_cm-1": 231, "symmetry": "B1", "area_percent_of_strongest": "<1", "kinetic_energy_and_motion": "O 56%, N 19%, Ca 19%"}, {"frequency_cm-1": 234, "symmetry": "A2", "area_percent_of_strongest": "<1", "kinetic_energy_and_motion": "Ca 89%"}, {"frequency_cm-1": 235, "symmetry": "B2", "area_percent_of_strongest": 3, "kinetic_energy_and_motion": "Ca 54%, Nb 40%"}, {"frequency_cm-1": 243, "symmetry": "B1", "area_percent_of_strongest": 3, "kinetic_energy_and_motion": "Ca 89%"}, {"frequency_cm-1": 243, "symmetry": "B2", "area_percent_of_strongest": 3, "kinetic_energy_and_motion": "Ca 74%"}, {"frequency_cm-1": 250, "symmetry": "A1", "area_percent_of_strongest": 15, "kinetic_energy_and_motion": "O 55%, Ca 32%"}, {"frequency_cm-1": 266, "symmetry": "A1", "area_percent_of_strongest": 6, "kinetic_energy_and_motion": "Ca 65%, Nb 22%"}, {"frequency_cm-1": 272, "symmetry": "B1", "area_percent_of_strongest": 1, "kinetic_energy_and_motion": "Ca 53%, O 29%, Nb 18%"}, {"frequency_cm-1": 287, "symmetry": "B2", "area_percent_of_strongest": "<1", "kinetic_energy_and_motion": "Ca 65%, O 25%"}, {"frequency_cm-1": 297, "symmetry": "A2", "area_percent_of_strongest": 1, "kinetic_energy_and_motion": "Ca 37%, O 24%, Nb 20%"}, {"frequency_cm-1": 302, "symmetry": "A1", "area_percent_of_strongest": 25, "kinetic_energy_and_motion": "O 75%"}, {"frequency_cm-1": 321, "symmetry": "B2", "area_percent_of_strongest": 4, "kinetic_energy_and_motion": "O 79%"}, {"frequency_cm-1": 335, "symmetry": "A1", "area_percent_of_strongest": 7, "kinetic_energy_and_motion": "O 49%, Ca 42%"}, {"frequency_cm-1": 339, "symmetry": "A2", "area_percent_of_strongest": 4, "kinetic_energy_and_motion": "O 47%, Ca 21%, N 21%"}, {"frequency_cm-1": 355, "symmetry": "B2", "area_percent_of_strongest": 7, "kinetic_energy_and_motion": "O 79%, Nb 16%"}, {"frequency_cm-1": 364, "symmetry": "A1", "area_percent_of_strongest": 33, "kinetic_energy_and_motion": "O 64%, N 20%"}, {"frequency_cm-1": 366, "symmetry": "A2", "area_percent_of_strongest": 1, "kinetic_energy_and_motion": "O 81%, N 18%"}, {"frequency_cm-1": 371, "symmetry": "B1", "area_percent_of_strongest": 12, "kinetic_energy_and_motion": "O 92%"}, {"frequency_cm-1": 381, "symmetry": "A1", "area_percent_of_strongest": 100, "kinetic_energy_and_motion": "N 54%, O 24%"}, {"frequency_cm-1": 409, "symmetry": "B2", "area_percent_of_strongest": 2, "kinetic_energy_and_motion": "O 70%, N 15%"}, {"frequency_cm-1": 421, "symmetry": "B1", "area_percent_of_strongest": 3, "kinetic_energy_and_motion": "N 36%, O 35%, Nb 27%"}, {"frequency_cm-1": 441, "symmetry": "A2", "area_percent_of_strongest": "<1", "kinetic_energy_and_motion": "O 73%, N 27%"}, {"frequency_cm-1": 447, "symmetry": "B1", "area_percent_of_strongest": "<1", "kinetic_energy_and_motion": "O 65%, N 35%"}, {"frequency_cm-1": 488, "symmetry": "B2", "area_percent_of_strongest": 4, "kinetic_energy_and_motion": "N 61%, O 26%"}, {"frequency_cm-1": 514, "symmetry": "B2", "area_percent_of_strongest": 2, "kinetic_energy_and_motion": "O 83%"}, {"frequency_cm-1": 531, "symmetry": "B1", "area_percent_of_strongest": 3, "kinetic_energy_and_motion": "O 94%"}, {"frequency_cm-1": 536, "symmetry": "A1", "area_percent_of_strongest": 11, "kinetic_energy_and_motion": "O 92%"}, {"frequency_cm-1": 547, "symmetry": "A2", "area_percent_of_strongest": 7, "kinetic_energy_and_motion": "O 85%"}, {"frequency_cm-1": 559, "symmetry": "B2", "area_percent_of_strongest": 5, "kinetic_energy_and_motion": "O 81%"}, {"frequency_cm-1": 642, "symmetry": "A1", "area_percent_of_strongest": 23, "kinetic_energy_and_motion": "O 89%"}, {"frequency_cm-1": 745, "symmetry": "A1", "area_percent_of_strongest": 85, "kinetic_energy_and_motion": "N 87%; stretches Nb–N"}, {"frequency_cm-1": 927, "symmetry": "B2", "area_percent_of_strongest": 3, "kinetic_energy_and_motion": "N 84%; stretches Nb–N"}], "optical_modes_by_where_symmetry_allows_them": {"Raman": "9A2", "Raman and infrared": "11A1 + 8B1 + 11B2"}, "mean_electronic_permittivity": 4.46}, "structure": {"cell": {"a": 11.104, "b": 6.1, "c": 5.836}, "sites": [["Ca", "8b", 0.148, 0.155, 0], ["Nb", "4a", 0, 0.3088, 0.4592], ["O", "4a", 0, 0.08, 0.7026], ["O", "8b", 0.1695, 0.2167, 0.398], ["N", "4a", 0, 0.4299, 0.1207]], "relaxed_in": "r²SCAN", "starting_structure": "a guess, made by putting other elements into another crystal's structure, and relaxing or resizing it with learned potentials"}, "ground_state": {"method": "r²SCAN", "program": "dft", "energy_above_hull_meV_per_atom": 2, "magnetic_order": "none"}, "notes_on_the_results": {"notes": ["The line at 745 cm⁻¹ is 85% as strong as the strongest, so a small error could make them change places.", "In the vibration at 381 cm⁻¹, with the largest move of an atom taken as 0.1 Å, the first-order changes of length include 0.00 to +0.08 Å for Nb–N (1.85 to 2.11 Å long, and changing most at 2.11), −0.04 to 0.00 Å for Nb–O (1.99 to 2.00 Å long), −0.04 to +0.03 Å for Ca–O (2.25 to 2.48 Å long, and changing most at 2.48) and −0.07 Å for Ca–N (2.45 Å long).", "For the three strongest lines, the sites with at least 15% of the kinetic energy are: N (54%) in the A1 line at 381 cm⁻¹; N (87%) in the A1 line at 745 cm⁻¹; O2 (57%) and N (20%) in the A1 line at 364 cm⁻¹. An element's sites are numbered in the structure's order.", "Polar modes are given at their transverse frequencies, with only the Raman area that is scattered within about 15 cm⁻¹ of those. Their longitudinal and oblique waves scatter at other frequencies, up to 973 cm⁻¹, and are left out of the lines, the total and the shares."]}, "run_times": {"this_property": ["r²SCAN DFPT Γ-point phonons, permittivity and Born charges with their ground state (14 atoms, 48 k-points, further k-points of its own for the field's response): 36 s on 16 vCPUs (Intel Xeon).", "r²SCAN DFPT Raman tensors and χ⁽²⁾ with their ground state (14 atoms, 3×3×3 k-mesh, 4×4×4 k-mesh for the density and further k-points of its own for the field's response): 64 s on 16 vCPUs (Intel Xeon).", "Together these used 27 vCPU-minutes."]}}